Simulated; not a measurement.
{"capacitor": "A film of monoclinic (P2₁/c) Hf₀.₅Zr₀.₅O₂ (001), 8 cation planes thick, at the polar bulk's lattice, between Mo(110) electrodes", "model": "It's a periodic stack at 0 K, which starts as one domain with abrupt, coherent interfaces, though the search may move their outermost anions. One slab of the electrode joins the film's top to the next image's bottom, which shorts the capacitor. The cell's area is 79.2 Å², each plane has 6 of the film's cations, and the electrodes are strained onto it. The alloy is one ordered arrangement, with the same composition in every layer, so its gap can differ from a random alloy's. Below, the bulk is a crystal that is held at the film's lattice in the plane, and relaxed across it. Unless a change is named, the film starts stoichiometric, with each face ending in half of a plane of O, one for each outermost cation. Its twofold axis lies in the plane, along the polar bulk's long axis, and is listed first. Polarisation is counted from the cubic fluorite's, with every O kept between its two planes of cations.", "method": "Plane-wave PAW DFT in VASP 6.6.1 at 520 eV, with 2 irreducible k-points, Gaussian smearing of 0.15 eV and no spin. For each face the learned potential PET-MAD proposed structures, from a basin-hopping search of the registry and the outermost atoms' places, at one orientation of the electrode. Where it found several low ones, they were ranked by three DFT steps each, in a film of 6 cation planes whose middle was held as in the bulk. The whole stack's atoms and its third cell vector were then relaxed in r²SCAN+rVV10, with PET-MAD proposing the steps. Every other method is a single point on that structure. A barrier is the distance from the Fermi level to the film's band edge, extrapolated to its outermost cations along the straight line of the electrostatic potential at its middle's atoms, whose slope is the field. In a polar (001) fluorite that line is fitted with a tail from each face, which falls to 31% a plane, so its field is the one that the middle would have without the faces' distortions. r²SCAN+rVV10's edges are those of a crystal that repeats the film's middle, on a Γ-centred mesh and without spin–orbit coupling. Each other method's edges are those, moved by its difference from r²SCAN+rVV10 in the bulk. r²SCAN+rVV10, PBEsol, LDA and RPBE, whose gaps are too small, are each self-consistent in the whole stack, as is TASK, whose gap is wider. The values with HSE06's edges keep r²SCAN+rVV10's potential and Fermi level in the stack. The polarisation is the Berry phase of the crystal that repeats the middle, and the displacement field adds the electrons' response to the film's field, by PBEsol's optical permittivity. A layer's offset is null where it lacks a fifth or more of the bulk's anions. A contact is a pair within 1.2 times the sum of its covalent radii, and isn't a bond where anions lie between two metals.", "known_errors": "These ideal interfaces miss our marks against measured ones, which are rough, oxidised and full of defects. Our 52 barriers with HSE06's edges are a mean of 0.6 eV (28%) off, counting three that we couldn't calculate as wholly wrong, and their changes between electrodes 0.47 eV (94%), with 71% of signs right. In GaN the Fermi level always came out too near the valence band, by up to 1.2 eV. In our own tests, HSE06 in the whole stack differed from its edges alone by a mean of 0.15 eV, and by up to 0.7 (25%). An electrode twice as thick moved two stacks' barriers by up to 0.07 eV (3%), and Quantum ESPRESSO matched VASP's PBEsol barriers to a mean of 0.01 eV (under 1%). These energies have no measured values to be checked against. Faces of nearly the same energy can have very different barriers, and the search can miss a lower one. Between HfO₂, Hf₀.₅Zr₀.₅O₂ and ZrO₂ on one electrode, beyond the usual shift between those films, 30% of the barriers differed by over 0.25 eV (14% of their mean), and the worst by 2.5 eV, which can reverse the change on switching. So such a difference may come from the face that was found, and not from the film or electrode.", "numerical_checks": "The relaxation took 4 DFT points, and left a largest force of 0.053 eV/Å. A single point with spin ended with no moment over 0.05 µB. A finer k-mesh moves PBEsol's barriers by up to 0.006 eV (0.2% of its gap), and the voltage across the film from -0.039 to -0.031 V (by 20%).", "the_film's_bulk": {"lattice": "held at the film's in the plane", "atoms_in_its_cell": 12, "that_cell's_r²SCAN+rVV10_edges_A": [5.245, 5.035, 5.249], "angles_deg": [98.6, 90.1, 90.0], "gaps_eV": {"r²SCAN+rVV10": 4.38, "PBEsol": 3.82, "LDA": 3.76, "RPBE": 3.95, "TASK": 5.17, "HSE06": 5.48}, "the_polar_phase's_r²SCAN+rVV10_polarisation_across_the_film_uC_per_cm2": 54.7, "its_PBEsol_optical_permittivity": 5.22}, "the_electrodes": {"crystal": "bcc Mo", "face": "Mo(110)", "r²SCAN+rVV10_bulk_a_b_c_A": [3.14, 3.14, 3.14], "principal_strains_to_fit_the_film_percent": [2.6, 0.7], "atomic_planes": 5, "atoms_in_its_first_plane": {"Mo": 11}}, "against_the_polar_film": {"about": "Both capacitors have the same atoms and the polar bulk's lattice in the plane, and each has its own lowest interfaces.", "this_film": "It stays monoclinic.", "the_polar_film": "It stays polar, with 98% of the bulk's polarisation across its middle.", "energy_over_the_polar_capacitor_meV_per_formula_unit": {"r²SCAN+rVV10": -10.0, "PBEsol": -22.0, "LDA": -11.0, "RPBE": -64.0, "the_methods_agree_in_sign": "yes", "PBEsol_on_a_finer_k-mesh": -23.0}, "the_same_for_the_bulk_crystals_in_that_plane_meV_per_formula_unit": {"r²SCAN+rVV10": -34.0, "PBEsol": -49.0, "LDA": -41.0, "RPBE": -74.0}, "what_the_two_interfaces_and_the_field_add_to_that_difference_J_per_m2": {"r²SCAN+rVV10": 0.23, "PBEsol": 0.26, "LDA": 0.29, "RPBE": 0.09}}, "the_film": {"outcome": "It stays monoclinic.", "between_the_outermost_cation_planes_A": 18.2, "barriers_at_the_bottom_and_top_eV": {"HSE06's edges on r²SCAN+rVV10's line-up": {"for_electrons": [1.48, 1.44], "for_holes": [3.98, 4.02]}, "r²SCAN+rVV10": {"for_electrons": [1.08, 1.05], "for_holes": [3.26, 3.3]}, "PBEsol": {"for_electrons": [0.86, 0.82], "for_holes": [2.93, 2.97]}, "LDA": {"for_electrons": [0.8, 0.76], "for_holes": [2.93, 2.97]}, "RPBE": {"for_electrons": [0.95, 0.91], "for_holes": [2.98, 3.01]}, "TASK": {"for_electrons": [1.43, 1.39], "for_holes": [3.71, 3.75]}, "PBEsol_on_a_finer_k-mesh": {"for_electrons": [0.85, 0.82], "for_holes": [2.93, 2.96]}}, "upward_field_in_the_film_MV_per_cm": {"r²SCAN+rVV10": -0.2, "PBEsol": -0.2, "LDA": -0.2, "RPBE": -0.2, "TASK": -0.2}, "r²SCAN+rVV10_in_the_middle": {"upward_polarisation_of_its_structure_at_no_field_uC_per_cm2": -0.5, "upward_displacement_field_uC_per_cm2": -0.6, "strain_across_the_film_percent": 0.3}, "r²SCAN+rVV10_cation_planes_from_the_bottom": {"height_A": [0.0, 2.59, 5.2, 7.81, 10.41, 13.02, 15.62, 18.2], "cations'_offset_above_their_layer's_anions_A": [null, 0.0, 0.0, 0.0, 0.0, 0.0, -0.01, null], "that_offset_in_the_bulk_A": [0.0, 0.0, 0.0, 0.0, 0.0, 0.0, 0.0, 0.0], "states_at_the_Fermi_level_per_eV_and_cation": [0.12, 0.0042, 0.00031, 1.8e-05, 2.1e-05, 0.00034, 0.0044, 0.13], "cations'_mean_Bader_charge_e": [2.41, 2.66, 2.66, 2.66, 2.66, 2.66, 2.66, 2.39]}, "r²SCAN+rVV10_interfaces": {"bottom": {"outermost_cations_to_the_electrode's_first_plane_A": 2.76, "that_plane's_buckling_A": 0.3, "outermost_non-metals'_heights_beyond_those_cations_A": {"O": [0.37, 0.54, 0.57, 1.15, 1.17, 1.27]}, "contacts_from_the_film_to_the_electrode": [{"pair": "O–Mo", "per_nm2": 12.6, "shortest_and_mean_A": [2.08, 2.2]}, {"pair": "Hf–Mo", "per_nm2": 11.4, "shortest_and_mean_A": [2.83, 3.2]}, {"pair": "Zr–Mo", "per_nm2": 13.9, "shortest_and_mean_A": [3.01, 3.47]}], "Bader_charge_of_the_electrode's_nearer_half_e_per_nm2": 1.46, "outermost_non-metals'_mean_Bader_charges_e": {"O": -1.27}, "search": "PET-MAD relaxed 192 structures, and DFT tried 4. In J/m² over the chosen one they had 0.00, 0.01, 0.10, 0.02 in r²SCAN+rVV10, roughly, and 0.00, 0.01, 0.06, 0.06 on PET-MAD."}, "top": {"outermost_cations_to_the_electrode's_first_plane_A": 2.72, "that_plane's_buckling_A": 0.57, "outermost_non-metals'_heights_beyond_those_cations_A": {"O": [0.22, 0.5, 0.57, 1.16, 1.29, 1.3]}, "contacts_from_the_film_to_the_electrode": [{"pair": "O–Mo", "per_nm2": 13.9, "shortest_and_mean_A": [2.08, 2.2]}, {"pair": "Hf–Mo", "per_nm2": 15.1, "shortest_and_mean_A": [2.83, 3.36]}, {"pair": "Zr–Mo", "per_nm2": 15.1, "shortest_and_mean_A": [2.96, 3.49]}], "Bader_charge_of_the_electrode's_nearer_half_e_per_nm2": 1.56, "outermost_non-metals'_mean_Bader_charges_e": {"O": -1.27}, "search": "PET-MAD relaxed 192 structures, and DFT tried 4. In J/m² over the chosen one they had 0.01, 0.00, 0.04, 0.10 in r²SCAN+rVV10, roughly, and -0.01, 0.00, 0.05, 0.05 on PET-MAD."}}, "r²SCAN+rVV10_structure": {"formula": "O96Hf24Zr24Mo55", "cell_A": [[5.245, 0.0, 0.0], [0.005, 15.105, 0.0], [0.633, -7.018, 32.366]], "only_these_atoms_are_printed": "those from 0.7 Å inside the outermost cations' planes to 3.7 Å outside", "atoms_x_y_z_A": "Mo 0.65 0.42 -2.90; Mo 1.98 7.47 -2.88; Mo 3.98 11.37 -2.84; Mo 1.56 10.06 -2.84; Mo 2.87 1.92 -2.83; Mo 1.19 12.83 -2.79; Mo 4.84 5.93 -2.74; Mo 2.37 4.62 -2.71; Mo 4.32 8.72 -2.61; Mo 5.15 3.28 -2.60; Mo 3.57 13.98 -2.60; O 1.37 6.27 -1.27; O 1.71 1.19 -1.17; O 1.24 11.49 -1.15; O 4.02 13.87 -0.57; O 4.44 8.38 -0.54; O 4.77 3.12 -0.37; Hf 0.22 0.12 -0.12; Hf 0.15 10.11 -0.10; Hf 0.20 4.99 -0.07; Zr 2.79 7.34 0.07; Zr 2.74 12.42 0.08; Zr 2.87 2.38 0.14; O 1.94 4.10 0.43; O 1.72 9.01 0.49; O 1.48 13.94 0.62; O 3.71 5.91 17.66; O 3.48 10.87 17.74; O 3.27 0.67 17.79; Zr 2.40 2.43 18.06; Zr 2.45 12.56 18.13; Zr 2.51 7.52 18.14; Hf 5.04 14.88 18.24; Hf 5.11 9.82 18.30; Hf 5.07 4.69 18.36; O 0.48 1.64 18.43; O 0.75 11.59 18.70; O 1.17 6.13 18.77; O 4.00 8.46 19.37; O 3.81 3.34 19.49; O 3.78 13.73 19.50; Mo 0.03 1.83 20.56; Mo 0.81 11.29 20.80; Mo 1.58 6.00 20.83; Mo 2.68 0.24 20.86; Mo 0.29 14.10 20.93; Mo 2.23 3.02 20.96; Mo 1.16 8.65 21.01; Mo 3.57 9.94 21.02; Mo 3.95 7.16 21.03; Mo 3.14 12.54 21.07; Mo 4.50 4.55 21.13"}}, "run_times": ["r²SCAN+rVV10 relaxation of the film's bulk crystal in VASP, 2 runs (12 atoms): 974 to 2,274 s each on 32 vCPUs (AMD EPYC).", "r²SCAN+rVV10, PBEsol, LDA, RPBE, TASK band edges of the film's bulk crystal in VASP, 2 runs (12 atoms): 110 to 133 s each on 32 vCPUs (AMD EPYC).", "HSE06 band edges of the film's bulk crystal in VASP, 2 runs (12 atoms): 2,856 to 3,068 s each on 32 vCPUs (AMD EPYC).", "r²SCAN+rVV10 Berry phases and PBEsol optical permittivity of the film's bulk crystal in VASP (12 atoms): 1,084 s on 32 vCPUs (AMD EPYC).", "r²SCAN+rVV10 relaxation of an electrode's bulk crystal in VASP (2 atoms): 164 s on 16 vCPUs (AMD EPYC).", "search for an interface's structure with the learned potential PET-MAD, 4 runs (127 atoms): 845 to 1,125 s each on 32 vCPUs (AMD EPYC).", "first relaxation of a capacitor with the learned potential PET-MAD, 16 runs (163 to 199 atoms): 11 to 56 s each on 8 vCPUs (AMD EPYC, Intel Xeon).", "r²SCAN+rVV10 relaxation of a capacitor in VASP, with steps from PET-MAD, 16 runs (163 to 199 atoms): 1,521 to 5,478 s each on 32 vCPUs (AMD EPYC, Intel Xeon).", "r²SCAN+rVV10 single point of a capacitor in VASP, with Bader charges by critic2, 2 runs (199 atoms): 986 to 2,092 s each on 32 vCPUs (AMD EPYC, Intel Xeon).", "PBEsol, LDA, RPBE single points of a capacitor in VASP, 2 runs (199 atoms): 1,200 to 2,089 s each on 32 vCPUs (AMD EPYC).", "PBEsol single point of a capacitor in VASP, 2 runs (199 atoms): 1,060 to 1,332 s each on 32 vCPUs (AMD EPYC).", "r²SCAN+rVV10 single point of a capacitor with spin in VASP, 2 runs (199 atoms): 2,801 to 4,545 s each on 32 vCPUs (AMD EPYC).", "TASK single point of a capacitor in VASP, 2 runs (199 atoms): 1,453 to 3,344 s each on 32 vCPUs (AMD EPYC).", "r²SCAN+rVV10 band edges and Berry phase of a crystal that repeats the film's middle in VASP, 2 runs (12 atoms): 83 to 96 s each on 32 vCPUs (AMD EPYC)."]}